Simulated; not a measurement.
{"formula": "FrGaGe", "space_group": "P-6m2", "property": "plasma frequency and Fermi velocity", "method": {"name": "r²SCAN", "program": "The DFT code and BoltzTraP2 26.3.1", "known_error": "In our tests on 28 metals, its plasma frequencies missed the measured ones by 13% in the median and were mostly too high, most of all in the magnets Fe and FeSn, at 1.7 and 2.6 times the measured."}, "notes": ["The remaining notes are on the crystal's structure and ground state.", "Rough estimates, from structures that learned potentials relaxed, put some other structures of this formula higher, and DFT didn't calculate them.", "Nearly all the compounds of Fr from which the hull is built are copies of like elements' compounds, so a missing competing phase is likelier than usual."], "caution": "Some of these results are doubtful; see the notes after them.", "structure": {"cell": {"a": 4.272, "c": 6.352}, "sites": [["Fr", "1a", 0, 0, 0], ["Ga", "1d", "1/3", "2/3", 0.5], ["Ge", "1f", "2/3", "1/3", 0.5]], "relaxed_in": "r²SCAN", "starting_structure": "a guess, made by putting other elements into another crystal's structure, with its cell estimated from like compounds, by learned potentials and a fit to DFT's volumes"}, "values": {"plasma_frequency_eV": null, "rms_fermi_velocity_1e5_m_per_s": null, "resistivity_times_mean_free_path_1e-16_ohm_m2": null}, "ground_state": {"method": "r²SCAN", "program": "dft", "energy_above_hull_meV_per_atom": 0, "magnetic_order": "none"}, "notes_on_the_results": {"notes": ["BoltzTraP2 interpolated the bands from 2640 irreducible k-points. The sums over the Fermi surface are at 300 K, without spin–orbit coupling. The plasma frequency is Drude's, unscreened. All electrons are taken to have one mean free path λ, which isn't calculated. Correlations that make electrons heavier are left out. The figures below failed a check, so they are only a guide, and aren't given as values.", "The plasma frequency is 0.22 eV in the ab plane and 0.14 along c, with a root mean square of 0.20. The root-mean-square velocity is 2.43 × 10⁵ m/s. On their own k-mesh, these sums have 0.009 states per eV and atom at the Fermi level.", "The resistivity times λ is 2800 × 10⁻¹⁶ Ω m² in the ab plane and 5600 along c, with a harmonic mean of 3300. A product of over 999 isn't given as a value, since it is only rough, and the k-mesh's noise can make it far too low.", "With under 0.02 states per eV and atom at the Fermi level the sums are unsure, since the k-meshes may miss or misjudge such small pockets of carriers. The valence and conduction bands overlap by next to nothing, if at all, so the number of carriers depends strongly on the temperature.", "A plasma frequency under 0.2 eV may be mostly the k-mesh's noise.", "The remaining notes are on the crystal's structure and ground state.", "The ground state's bands, in r²SCAN, touch or overlap only slightly, and that functional can close a real gap."]}, "run_times": {"this_property": ["r²SCAN single point with band energies, 7 runs (3 atoms, 320 k-points): from 11 s (bands at 80 k-points) to 49 s (bands at 416 k-points) on 4 vCPUs (Intel Xeon), summing to 4.4 min.", "r²SCAN single point with band energies, 2 runs (3 atoms, 320 k-points): 26 s (bands at 1,001 k-points) and 49 s (bands at 2,640 k-points) on 16 vCPUs (Intel Xeon).", "BoltzTraP2, band interpolation and Boltzmann transport, 5 runs (3 atoms, 4 bands): from 4 s (80 irreducible k-points) to 54 s (2,640 irreducible k-points) on 4 vCPUs (Intel Xeon), summing to 79 s.", "Together these used 43 vCPU-minutes."]}}